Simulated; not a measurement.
{"series": "Thermal ALD from Ni(CO)4 and AlH(CH3)2", "what_changes": "the film or its face", "about": "These values are gathered from the members' own records, and the series may have further members that aren't given here. A pair of members is compared in the methods that have both. The methods disagree on it if two put it in opposite orders, each by more than any stated margin, and it's otherwise too close to tell if one is within that margin. Signs are counted likewise. A percentage is null where the mean size is within the margin. Agreement between methods doesn't show that they're right.", "quantities": [{"quantity": "the lowest temperature at which the precursor by itself goes on depositing its metal, or a carbide, nitride, oxide or phosphide of it, in K", "methods_and_checks": ["Our own mean-field simulations of thermal ALD on one face of the film, every 25 °C from 50 to 650 °C, with rate constants from plane-wave DFT: rev-vdW-DF2's structures and vibrations, and each functional's single points. Doses are 10 Pa of the precursor for 2 s and 100 Pa of each co-reactant for 10 s. optB88-vdW is close kin to rev-vdW-DF2, and RPBE has no dispersion, which can give a molecule a false barrier to landing. The model has only the film's own surface and buries free carbon only where a quantity says so, so it can miss the decomposition that ends a real window. It assumes that by-products never return, so that an uphill cycle can run, that a dose of Si or B limits itself, and that just one layer of a compound film can react in a cycle, and mixes freely. It also assumes that H and a co-reactant's own species don't crowd the precursor's, though in DFT's layers they do. Many windows rest on that, so a note gives rev-vdW-DF2's value with shared crowding where it differs. Each cycle has its own list of steps, whose choice can change a carbon-bearing precursor's growth hundreds of times, and decide whether there is any. A full layer can jam, since a step's products need their whole size in it, which can give a false lack of growth. Growth can be very sensitive to those sizes: making one residue 7% smaller cut one cycle's a hundredfold, and giving fragments that differ only in H their own sizes, in place of one, moved some onsets by over 200 K, in several functionals alike. Growth counts as the film's where it's near its composition, the precursor doesn't go on depositing with its residues, and no one foreign solid stays favoured, with over one atom a nm² of its foreign elements on the face, through all the doses (in unlimited growth, the precursor's) of the last cycle, or of most of the last ones where they swing. One usually is after some dose, so a real film may be impure. Growth doesn't count as self-limited where a longer dose of the precursor, or of a co-reactant with Al or Zn, was found to raise the deposit steeply, to several layers. All four functionals put every checked deposition from a halide, a carbonyl or RuO4 too far uphill, by about half of its enthalpy's mean size, so a lack of growth, or etching, may be false even where they agree. This model missed our pass mark against published processes (70% of each outcome right, and temperatures within 50 K, better than guessing their median and 75% in order). So did an earlier version, whose cases guided its changes. It ran at its own doses, on flat faces, and is fitted to no case, but wasn't built blind to any. Growth counted, self-limited or not, at any temperature that the paper tried, unless one foreign solid stayed favoured. The figures are rev-vdW-DF2's. Its new cases are too few for a pass. Of 6 processes that grew the metal, it grew it in 3, but all of those are just old cases with one more dose. In 6 that grew an oxide or a nitride, it grew no metal, but nothing else either. For 7 precursors, its temperatures of decomposition were a mean 219 K from the published ones (42% of the absolute temperature; +162 K with its sign), or 120 K (23%; +40 K) if their carbon can become graphite, against 85 K for guessing their median. Many of the published ones are only upper bounds, and one is disputed. On the old cases, which are no test of the changes, it grew the metal in 19 of the 24 that did (RPBE in 4, and rev-vdW-DF2 in 2 if every adsorbate crowds every other), and wrongly in 3 of the 11 that didn't. It was off by 78 K (16%; +58 K) in 18 lowest reported temperatures of growth, against 47 K for guessing, and by 267 K (50%; +255 K) in 8 of decomposition, or 126 K (24%; +37 K) with graphite, against 86 K. Temperatures outside 50 to 650 °C count as those ends, and without graphite 9 of the 15 precursors didn't decompose below 650 °C. Most of the processes that grew the metal burn the ligands of Ru, Rh or Ir, and none confirms the model's growth from a chloride, or of a silicide or an aluminide. The model also missed our pass mark on published processes for Co, Cu, Ni, Pt, W and four nitrides, with no silicide or aluminide among them. They were listed beforehand, but the model was then changed after runs on closely related cycles, and a few weren't calculated. In rev-vdW-DF2 it grew the metal in 13 of 15 that did (7 if every adsorbate crowds every other, and 4 in RPBE), though two of those were only a Cu precursor's own decomposition. The count stayed at 13 until more of nitrogen's steps were added, which made it 14, but that came after these results had been seen, so the gain is no test. It grew the metal in just 2 of 12 more that had been set aside as poorer tests. It grew a conducting nitride in 2 of 10 that did, and only from 450 °C. Of 28 that gave an oxide, another nitride or nothing, it wrongly grew the conductor in 11 (4 with that crowding), and nothing in 14. With O₂ or O₃ as the only co-reactant, all 12 processes of Co, Cu, Ni and W really gave oxides, but it gave the metal in 7. It was off by a mean 122 K (23% of the absolute temperature; +89 K with its sign) in 11 lowest reported temperatures of growth, most of all on the nitrides, against 79 K for guessing their median. In 11 temperatures of decomposition, many only bounds and none on Cu or Ni, it was off by 264 K (51%; +264 K), or 135 K (26%; +84 K) with graphite, against 66 K. Those figures count as 650 °C the 2 that didn't grow below that, and the 7 that didn't decompose (1 with graphite)."], "members": [{"member": "NiAl(100)", "note": "With shared crowding, 398 K. Any metal from the precursor by itself grows at this compound face's rates, though it would soon cover the face, so such growth may be false. The precursor's carbon has no sink in the model's main runs, so any that stays shuts the face, and limits the growth by assumption. A lack of deposition by the precursor alone, or a window's upper end, is therefore no sign that it's stable. In the other limit, if its carbon can also become graphite with no barrier, which may be too easy, the precursor alone first goes on depositing at 125 °C in rev-vdW-DF2. Only bare C atoms and chains become graphite, so any other fragments can jam the face, and delay that by over 100 K. Near or below the simulated amounts of O*, DFT's layers rebuild the face or react, so their saturation is unsure, and a real face may go on reacting.", "rev-vdW-DF2": 373.0, "r²SCAN+rVV10": 423.0, "optB88-vdW": 373.0, "RPBE": 523.0}, {"member": "NiAl(110)", "note": "Perhaps lower in rev-vdW-DF2, optB88-vdW and RPBE. With shared crowding, 348 K. Any metal from the precursor by itself grows at this compound face's rates, though it would soon cover the face, so such growth may be false. The precursor's carbon has no sink in the model's main runs, so any that stays shuts the face, and limits the growth by assumption. A lack of deposition by the precursor alone, or a window's upper end, is therefore no sign that it's stable. In the other limit, if its carbon can also become graphite with no barrier, which may be too easy, the precursor alone first goes on depositing at 50 °C in rev-vdW-DF2. Only bare C atoms and chains become graphite, so any other fragments can jam the face, and delay that by over 100 K.", "rev-vdW-DF2": 323.0, "r²SCAN+rVV10": 348.0, "optB88-vdW": 323.0, "RPBE": 323.0}, {"member": "Ni₂Al₃(10-11)", "note": "No temperature can be given in RPBE. Perhaps lower in optB88-vdW. With shared crowding, 373 K. Any metal from the precursor by itself grows at this compound face's rates, though it would soon cover the face, so such growth may be false. The precursor's carbon has no sink in the model's main runs, so any that stays shuts the face, and limits the growth by assumption. A lack of deposition by the precursor alone, or a window's upper end, is therefore no sign that it's stable. In the other limit, if its carbon can also become graphite with no barrier, which may be too easy, the precursor alone first goes on depositing at 75 °C in rev-vdW-DF2. Only bare C atoms and chains become graphite, so any other fragments can jam the face, and delay that by over 100 K. In r²SCAN+rVV10 the equations couldn't be integrated at some temperatures up to 400 °C, which count as giving no growth.", "rev-vdW-DF2": 348.0, "r²SCAN+rVV10": 398.0, "optB88-vdW": 323.0}], "agreement": {"margin": 25.0, "all methods but RPBE": {"on_each_member's_sign": {"agree": 3, "disagree": 0}, "on_each_pair's_order": {"agree": 1, "disagree": 0, "too_close_to_tell": 2}}, "all methods": {"on_each_member's_sign": {"agree": 3, "disagree": 0}, "on_each_pair's_order": {"agree": 1, "disagree": 0, "too_close_to_tell": 2}}, "r²SCAN+rVV10 against rev-vdW-DF2": {"on_each_member's_sign": {"agree": 3, "disagree": 0}, "on_each_pair's_order": {"agree": 1, "disagree": 0, "too_close_to_tell": 2}, "mean_difference": 41.7, "mean_absolute_difference_as_percent_of_the_mean_size": 12.0, "mean_absolute_difference_in_changes_between_members_as_percent_of_their_mean_size": 50.0}, "optB88-vdW against rev-vdW-DF2": {"on_each_member's_sign": {"agree": 3, "disagree": 0}, "on_each_pair's_order": {"agree": 1, "disagree": 0, "too_close_to_tell": 2}, "mean_difference": -8.33, "mean_absolute_difference_as_percent_of_the_mean_size": 2.4, "mean_absolute_difference_in_changes_between_members_as_percent_of_their_mean_size": 50.0}, "RPBE against rev-vdW-DF2": {"on_each_member's_sign": {"agree": 2, "disagree": 0}, "on_each_pair's_order": {"agree": 1, "disagree": 0}, "mean_difference": 75.0, "mean_absolute_difference_as_percent_of_the_mean_size": 21.6, "mean_absolute_difference_in_changes_between_members_as_percent_of_their_mean_size": 300.0}}}, {"quantity": "the lowest temperature at which one dose of the precursor by itself leaves a C atom a nm² in broken ligands, in K", "methods_and_checks": ["Our own mean-field simulations of thermal ALD on one face of the film, every 25 °C from 50 to 650 °C, with rate constants from plane-wave DFT: rev-vdW-DF2's structures and vibrations, and each functional's single points. Doses are 10 Pa of the precursor for 2 s and 100 Pa of each co-reactant for 10 s. optB88-vdW is close kin to rev-vdW-DF2, and RPBE has no dispersion, which can give a molecule a false barrier to landing. The model has only the film's own surface and buries free carbon only where a quantity says so, so it can miss the decomposition that ends a real window. It assumes that by-products never return, so that an uphill cycle can run, that a dose of Si or B limits itself, and that just one layer of a compound film can react in a cycle, and mixes freely. It also assumes that H and a co-reactant's own species don't crowd the precursor's, though in DFT's layers they do. Many windows rest on that, so a note gives rev-vdW-DF2's value with shared crowding where it differs. Each cycle has its own list of steps, whose choice can change a carbon-bearing precursor's growth hundreds of times, and decide whether there is any. A full layer can jam, since a step's products need their whole size in it, which can give a false lack of growth. Growth can be very sensitive to those sizes: making one residue 7% smaller cut one cycle's a hundredfold, and giving fragments that differ only in H their own sizes, in place of one, moved some onsets by over 200 K, in several functionals alike. Growth counts as the film's where it's near its composition, the precursor doesn't go on depositing with its residues, and no one foreign solid stays favoured, with over one atom a nm² of its foreign elements on the face, through all the doses (in unlimited growth, the precursor's) of the last cycle, or of most of the last ones where they swing. One usually is after some dose, so a real film may be impure. Growth doesn't count as self-limited where a longer dose of the precursor, or of a co-reactant with Al or Zn, was found to raise the deposit steeply, to several layers. All four functionals put every checked deposition from a halide, a carbonyl or RuO4 too far uphill, by about half of its enthalpy's mean size, so a lack of growth, or etching, may be false even where they agree. This model missed our pass mark against published processes (70% of each outcome right, and temperatures within 50 K, better than guessing their median and 75% in order). So did an earlier version, whose cases guided its changes. It ran at its own doses, on flat faces, and is fitted to no case, but wasn't built blind to any. Growth counted, self-limited or not, at any temperature that the paper tried, unless one foreign solid stayed favoured. The figures are rev-vdW-DF2's. Its new cases are too few for a pass. Of 6 processes that grew the metal, it grew it in 3, but all of those are just old cases with one more dose. In 6 that grew an oxide or a nitride, it grew no metal, but nothing else either. For 7 precursors, its temperatures of decomposition were a mean 219 K from the published ones (42% of the absolute temperature; +162 K with its sign), or 120 K (23%; +40 K) if their carbon can become graphite, against 85 K for guessing their median. Many of the published ones are only upper bounds, and one is disputed. On the old cases, which are no test of the changes, it grew the metal in 19 of the 24 that did (RPBE in 4, and rev-vdW-DF2 in 2 if every adsorbate crowds every other), and wrongly in 3 of the 11 that didn't. It was off by 78 K (16%; +58 K) in 18 lowest reported temperatures of growth, against 47 K for guessing, and by 267 K (50%; +255 K) in 8 of decomposition, or 126 K (24%; +37 K) with graphite, against 86 K. Temperatures outside 50 to 650 °C count as those ends, and without graphite 9 of the 15 precursors didn't decompose below 650 °C. Most of the processes that grew the metal burn the ligands of Ru, Rh or Ir, and none confirms the model's growth from a chloride, or of a silicide or an aluminide. The model also missed our pass mark on published processes for Co, Cu, Ni, Pt, W and four nitrides, with no silicide or aluminide among them. They were listed beforehand, but the model was then changed after runs on closely related cycles, and a few weren't calculated. In rev-vdW-DF2 it grew the metal in 13 of 15 that did (7 if every adsorbate crowds every other, and 4 in RPBE), though two of those were only a Cu precursor's own decomposition. The count stayed at 13 until more of nitrogen's steps were added, which made it 14, but that came after these results had been seen, so the gain is no test. It grew the metal in just 2 of 12 more that had been set aside as poorer tests. It grew a conducting nitride in 2 of 10 that did, and only from 450 °C. Of 28 that gave an oxide, another nitride or nothing, it wrongly grew the conductor in 11 (4 with that crowding), and nothing in 14. With O₂ or O₃ as the only co-reactant, all 12 processes of Co, Cu, Ni and W really gave oxides, but it gave the metal in 7. It was off by a mean 122 K (23% of the absolute temperature; +89 K with its sign) in 11 lowest reported temperatures of growth, most of all on the nitrides, against 79 K for guessing their median. In 11 temperatures of decomposition, many only bounds and none on Cu or Ni, it was off by 264 K (51%; +264 K), or 135 K (26%; +84 K) with graphite, against 66 K. Those figures count as 650 °C the 2 that didn't grow below that, and the 7 that didn't decompose (1 with graphite)."], "members": [{"member": "NiAl(100)", "note": "Perhaps lower in rev-vdW-DF2, optB88-vdW and RPBE. Any metal from the precursor by itself grows at this compound face's rates, though it would soon cover the face, so such growth may be false. The precursor's carbon has no sink in the model's main runs, so any that stays shuts the face, and limits the growth by assumption. A lack of deposition by the precursor alone, or a window's upper end, is therefore no sign that it's stable. In the other limit, if its carbon can also become graphite with no barrier, which may be too easy, the precursor alone first goes on depositing at 125 °C in rev-vdW-DF2. Only bare C atoms and chains become graphite, so any other fragments can jam the face, and delay that by over 100 K. Near or below the simulated amounts of O*, DFT's layers rebuild the face or react, so their saturation is unsure, and a real face may go on reacting.", "rev-vdW-DF2": 323.0, "r²SCAN+rVV10": 373.0, "optB88-vdW": 323.0, "RPBE": 323.0}, {"member": "NiAl(110)", "note": "None up to 923 K in RPBE. With shared crowding, none. Any metal from the precursor by itself grows at this compound face's rates, though it would soon cover the face, so such growth may be false. The precursor's carbon has no sink in the model's main runs, so any that stays shuts the face, and limits the growth by assumption. A lack of deposition by the precursor alone, or a window's upper end, is therefore no sign that it's stable. In the other limit, if its carbon can also become graphite with no barrier, which may be too easy, the precursor alone first goes on depositing at 50 °C in rev-vdW-DF2. Only bare C atoms and chains become graphite, so any other fragments can jam the face, and delay that by over 100 K.", "rev-vdW-DF2": 748.0, "r²SCAN+rVV10": 673.0, "optB88-vdW": 823.0}, {"member": "Ni₂Al₃(10-11)", "note": "None up to 923 K in RPBE. Any metal from the precursor by itself grows at this compound face's rates, though it would soon cover the face, so such growth may be false. The precursor's carbon has no sink in the model's main runs, so any that stays shuts the face, and limits the growth by assumption. A lack of deposition by the precursor alone, or a window's upper end, is therefore no sign that it's stable. In the other limit, if its carbon can also become graphite with no barrier, which may be too easy, the precursor alone first goes on depositing at 75 °C in rev-vdW-DF2. Only bare C atoms and chains become graphite, so any other fragments can jam the face, and delay that by over 100 K. In r²SCAN+rVV10 the equations couldn't be integrated at some temperatures up to 400 °C, which count as giving no growth.", "rev-vdW-DF2": 398.0, "r²SCAN+rVV10": 473.0, "optB88-vdW": 348.0}], "agreement": {"margin": 25.0, "all methods but RPBE": {"on_each_member's_sign": {"agree": 3, "disagree": 0}, "on_each_pair's_order": {"agree": 2, "disagree": 0, "too_close_to_tell": 1}}, "all methods": {"on_each_member's_sign": {"agree": 3, "disagree": 0}, "on_each_pair's_order": {"agree": 2, "disagree": 0, "too_close_to_tell": 1}}, "r²SCAN+rVV10 against rev-vdW-DF2": {"on_each_member's_sign": {"agree": 3, "disagree": 0}, "on_each_pair's_order": {"agree": 3, "disagree": 0}, "mean_difference": 16.7, "mean_absolute_difference_as_percent_of_the_mean_size": 13.6, "mean_absolute_difference_in_changes_between_members_as_percent_of_their_mean_size": 35.3}, "optB88-vdW against rev-vdW-DF2": {"on_each_member's_sign": {"agree": 3, "disagree": 0}, "on_each_pair's_order": {"agree": 2, "disagree": 0, "too_close_to_tell": 1}, "mean_difference": 8.33, "mean_absolute_difference_as_percent_of_the_mean_size": 8.5, "mean_absolute_difference_in_changes_between_members_as_percent_of_their_mean_size": 29.4}}}, {"quantity": "the lowest temperature at which the precursor by itself goes on depositing if its carbon can also become graphite with no barrier, in K", "methods_and_checks": ["Our own mean-field simulations of thermal ALD on one face of the film, every 25 °C from 50 to 650 °C, with rate constants from plane-wave DFT: rev-vdW-DF2's structures and vibrations, and each functional's single points. Doses are 10 Pa of the precursor for 2 s and 100 Pa of each co-reactant for 10 s. optB88-vdW is close kin to rev-vdW-DF2, and RPBE has no dispersion, which can give a molecule a false barrier to landing. The model has only the film's own surface and buries free carbon only where a quantity says so, so it can miss the decomposition that ends a real window. It assumes that by-products never return, so that an uphill cycle can run, that a dose of Si or B limits itself, and that just one layer of a compound film can react in a cycle, and mixes freely. It also assumes that H and a co-reactant's own species don't crowd the precursor's, though in DFT's layers they do. Many windows rest on that, so a note gives rev-vdW-DF2's value with shared crowding where it differs. Each cycle has its own list of steps, whose choice can change a carbon-bearing precursor's growth hundreds of times, and decide whether there is any. A full layer can jam, since a step's products need their whole size in it, which can give a false lack of growth. Growth can be very sensitive to those sizes: making one residue 7% smaller cut one cycle's a hundredfold, and giving fragments that differ only in H their own sizes, in place of one, moved some onsets by over 200 K, in several functionals alike. Growth counts as the film's where it's near its composition, the precursor doesn't go on depositing with its residues, and no one foreign solid stays favoured, with over one atom a nm² of its foreign elements on the face, through all the doses (in unlimited growth, the precursor's) of the last cycle, or of most of the last ones where they swing. One usually is after some dose, so a real film may be impure. Growth doesn't count as self-limited where a longer dose of the precursor, or of a co-reactant with Al or Zn, was found to raise the deposit steeply, to several layers. All four functionals put every checked deposition from a halide, a carbonyl or RuO4 too far uphill, by about half of its enthalpy's mean size, so a lack of growth, or etching, may be false even where they agree. This model missed our pass mark against published processes (70% of each outcome right, and temperatures within 50 K, better than guessing their median and 75% in order). So did an earlier version, whose cases guided its changes. It ran at its own doses, on flat faces, and is fitted to no case, but wasn't built blind to any. Growth counted, self-limited or not, at any temperature that the paper tried, unless one foreign solid stayed favoured. The figures are rev-vdW-DF2's. Its new cases are too few for a pass. Of 6 processes that grew the metal, it grew it in 3, but all of those are just old cases with one more dose. In 6 that grew an oxide or a nitride, it grew no metal, but nothing else either. For 7 precursors, its temperatures of decomposition were a mean 219 K from the published ones (42% of the absolute temperature; +162 K with its sign), or 120 K (23%; +40 K) if their carbon can become graphite, against 85 K for guessing their median. Many of the published ones are only upper bounds, and one is disputed. On the old cases, which are no test of the changes, it grew the metal in 19 of the 24 that did (RPBE in 4, and rev-vdW-DF2 in 2 if every adsorbate crowds every other), and wrongly in 3 of the 11 that didn't. It was off by 78 K (16%; +58 K) in 18 lowest reported temperatures of growth, against 47 K for guessing, and by 267 K (50%; +255 K) in 8 of decomposition, or 126 K (24%; +37 K) with graphite, against 86 K. Temperatures outside 50 to 650 °C count as those ends, and without graphite 9 of the 15 precursors didn't decompose below 650 °C. Most of the processes that grew the metal burn the ligands of Ru, Rh or Ir, and none confirms the model's growth from a chloride, or of a silicide or an aluminide. The model also missed our pass mark on published processes for Co, Cu, Ni, Pt, W and four nitrides, with no silicide or aluminide among them. They were listed beforehand, but the model was then changed after runs on closely related cycles, and a few weren't calculated. In rev-vdW-DF2 it grew the metal in 13 of 15 that did (7 if every adsorbate crowds every other, and 4 in RPBE), though two of those were only a Cu precursor's own decomposition. The count stayed at 13 until more of nitrogen's steps were added, which made it 14, but that came after these results had been seen, so the gain is no test. It grew the metal in just 2 of 12 more that had been set aside as poorer tests. It grew a conducting nitride in 2 of 10 that did, and only from 450 °C. Of 28 that gave an oxide, another nitride or nothing, it wrongly grew the conductor in 11 (4 with that crowding), and nothing in 14. With O₂ or O₃ as the only co-reactant, all 12 processes of Co, Cu, Ni and W really gave oxides, but it gave the metal in 7. It was off by a mean 122 K (23% of the absolute temperature; +89 K with its sign) in 11 lowest reported temperatures of growth, most of all on the nitrides, against 79 K for guessing their median. In 11 temperatures of decomposition, many only bounds and none on Cu or Ni, it was off by 264 K (51%; +264 K), or 135 K (26%; +84 K) with graphite, against 66 K. Those figures count as 650 °C the 2 that didn't grow below that, and the 7 that didn't decompose (1 with graphite)."], "members": [{"member": "NiAl(100)", "note": "Any metal from the precursor by itself grows at this compound face's rates, though it would soon cover the face, so such growth may be false. The precursor's carbon has no sink in the model's main runs, so any that stays shuts the face, and limits the growth by assumption. A lack of deposition by the precursor alone, or a window's upper end, is therefore no sign that it's stable. In the other limit, if its carbon can also become graphite with no barrier, which may be too easy, the precursor alone first goes on depositing at 125 °C in rev-vdW-DF2. Only bare C atoms and chains become graphite, so any other fragments can jam the face, and delay that by over 100 K. Near or below the simulated amounts of O*, DFT's layers rebuild the face or react, so their saturation is unsure, and a real face may go on reacting.", "rev-vdW-DF2": 398.0, "r²SCAN+rVV10": 448.0, "optB88-vdW": 373.0, "RPBE": 598.0}, {"member": "NiAl(110)", "note": "Perhaps lower in rev-vdW-DF2, optB88-vdW and RPBE. With shared crowding, 348 K. Any metal from the precursor by itself grows at this compound face's rates, though it would soon cover the face, so such growth may be false. The precursor's carbon has no sink in the model's main runs, so any that stays shuts the face, and limits the growth by assumption. A lack of deposition by the precursor alone, or a window's upper end, is therefore no sign that it's stable. In the other limit, if its carbon can also become graphite with no barrier, which may be too easy, the precursor alone first goes on depositing at 50 °C in rev-vdW-DF2. Only bare C atoms and chains become graphite, so any other fragments can jam the face, and delay that by over 100 K.", "rev-vdW-DF2": 323.0, "r²SCAN+rVV10": 348.0, "optB88-vdW": 323.0, "RPBE": 323.0}, {"member": "Ni₂Al₃(10-11)", "note": "No temperature can be given in RPBE. Perhaps lower in optB88-vdW. With shared crowding, 373 K. Any metal from the precursor by itself grows at this compound face's rates, though it would soon cover the face, so such growth may be false. The precursor's carbon has no sink in the model's main runs, so any that stays shuts the face, and limits the growth by assumption. A lack of deposition by the precursor alone, or a window's upper end, is therefore no sign that it's stable. In the other limit, if its carbon can also become graphite with no barrier, which may be too easy, the precursor alone first goes on depositing at 75 °C in rev-vdW-DF2. Only bare C atoms and chains become graphite, so any other fragments can jam the face, and delay that by over 100 K. In r²SCAN+rVV10 the equations couldn't be integrated at some temperatures up to 400 °C, which count as giving no growth.", "rev-vdW-DF2": 348.0, "r²SCAN+rVV10": 423.0, "optB88-vdW": 323.0}], "agreement": {"margin": 25.0, "all methods but RPBE": {"on_each_member's_sign": {"agree": 3, "disagree": 0}, "on_each_pair's_order": {"agree": 1, "disagree": 0, "too_close_to_tell": 2}}, "all methods": {"on_each_member's_sign": {"agree": 3, "disagree": 0}, "on_each_pair's_order": {"agree": 1, "disagree": 0, "too_close_to_tell": 2}}, "r²SCAN+rVV10 against rev-vdW-DF2": {"on_each_member's_sign": {"agree": 3, "disagree": 0}, "on_each_pair's_order": {"agree": 1, "disagree": 0, "too_close_to_tell": 2}, "mean_difference": 50.0, "mean_absolute_difference_as_percent_of_the_mean_size": 14.0, "mean_absolute_difference_in_changes_between_members_as_percent_of_their_mean_size": 66.7}, "optB88-vdW against rev-vdW-DF2": {"on_each_member's_sign": {"agree": 3, "disagree": 0}, "on_each_pair's_order": {"agree": 2, "disagree": 0, "too_close_to_tell": 1}, "mean_difference": -16.7, "mean_absolute_difference_as_percent_of_the_mean_size": 4.7, "mean_absolute_difference_in_changes_between_members_as_percent_of_their_mean_size": 33.3}, "RPBE against rev-vdW-DF2": {"on_each_member's_sign": {"agree": 2, "disagree": 0}, "on_each_pair's_order": {"agree": 1, "disagree": 0}, "mean_difference": 100.0, "mean_absolute_difference_as_percent_of_the_mean_size": 27.7, "mean_absolute_difference_in_changes_between_members_as_percent_of_their_mean_size": 266.7}}}, {"quantity": "the width of the film's window of self-limited growth up to 400 °C, in K (25 for each temperature in it)", "methods_and_checks": ["Our own mean-field simulations of thermal ALD on one face of the film, every 25 °C from 50 to 650 °C, with rate constants from plane-wave DFT: rev-vdW-DF2's structures and vibrations, and each functional's single points. Doses are 10 Pa of the precursor for 2 s and 100 Pa of each co-reactant for 10 s. optB88-vdW is close kin to rev-vdW-DF2, and RPBE has no dispersion, which can give a molecule a false barrier to landing. The model has only the film's own surface and buries free carbon only where a quantity says so, so it can miss the decomposition that ends a real window. It assumes that by-products never return, so that an uphill cycle can run, that a dose of Si or B limits itself, and that just one layer of a compound film can react in a cycle, and mixes freely. It also assumes that H and a co-reactant's own species don't crowd the precursor's, though in DFT's layers they do. Many windows rest on that, so a note gives rev-vdW-DF2's value with shared crowding where it differs. Each cycle has its own list of steps, whose choice can change a carbon-bearing precursor's growth hundreds of times, and decide whether there is any. A full layer can jam, since a step's products need their whole size in it, which can give a false lack of growth. Growth can be very sensitive to those sizes: making one residue 7% smaller cut one cycle's a hundredfold, and giving fragments that differ only in H their own sizes, in place of one, moved some onsets by over 200 K, in several functionals alike. Growth counts as the film's where it's near its composition, the precursor doesn't go on depositing with its residues, and no one foreign solid stays favoured, with over one atom a nm² of its foreign elements on the face, through all the doses (in unlimited growth, the precursor's) of the last cycle, or of most of the last ones where they swing. One usually is after some dose, so a real film may be impure. Growth doesn't count as self-limited where a longer dose of the precursor, or of a co-reactant with Al or Zn, was found to raise the deposit steeply, to several layers. All four functionals put every checked deposition from a halide, a carbonyl or RuO4 too far uphill, by about half of its enthalpy's mean size, so a lack of growth, or etching, may be false even where they agree. This model missed our pass mark against published processes (70% of each outcome right, and temperatures within 50 K, better than guessing their median and 75% in order). So did an earlier version, whose cases guided its changes. It ran at its own doses, on flat faces, and is fitted to no case, but wasn't built blind to any. Growth counted, self-limited or not, at any temperature that the paper tried, unless one foreign solid stayed favoured. The figures are rev-vdW-DF2's. Its new cases are too few for a pass. Of 6 processes that grew the metal, it grew it in 3, but all of those are just old cases with one more dose. In 6 that grew an oxide or a nitride, it grew no metal, but nothing else either. For 7 precursors, its temperatures of decomposition were a mean 219 K from the published ones (42% of the absolute temperature; +162 K with its sign), or 120 K (23%; +40 K) if their carbon can become graphite, against 85 K for guessing their median. Many of the published ones are only upper bounds, and one is disputed. On the old cases, which are no test of the changes, it grew the metal in 19 of the 24 that did (RPBE in 4, and rev-vdW-DF2 in 2 if every adsorbate crowds every other), and wrongly in 3 of the 11 that didn't. It was off by 78 K (16%; +58 K) in 18 lowest reported temperatures of growth, against 47 K for guessing, and by 267 K (50%; +255 K) in 8 of decomposition, or 126 K (24%; +37 K) with graphite, against 86 K. Temperatures outside 50 to 650 °C count as those ends, and without graphite 9 of the 15 precursors didn't decompose below 650 °C. Most of the processes that grew the metal burn the ligands of Ru, Rh or Ir, and none confirms the model's growth from a chloride, or of a silicide or an aluminide. The model also missed our pass mark on published processes for Co, Cu, Ni, Pt, W and four nitrides, with no silicide or aluminide among them. They were listed beforehand, but the model was then changed after runs on closely related cycles, and a few weren't calculated. In rev-vdW-DF2 it grew the metal in 13 of 15 that did (7 if every adsorbate crowds every other, and 4 in RPBE), though two of those were only a Cu precursor's own decomposition. The count stayed at 13 until more of nitrogen's steps were added, which made it 14, but that came after these results had been seen, so the gain is no test. It grew the metal in just 2 of 12 more that had been set aside as poorer tests. It grew a conducting nitride in 2 of 10 that did, and only from 450 °C. Of 28 that gave an oxide, another nitride or nothing, it wrongly grew the conductor in 11 (4 with that crowding), and nothing in 14. With O₂ or O₃ as the only co-reactant, all 12 processes of Co, Cu, Ni and W really gave oxides, but it gave the metal in 7. It was off by a mean 122 K (23% of the absolute temperature; +89 K with its sign) in 11 lowest reported temperatures of growth, most of all on the nitrides, against 79 K for guessing their median. In 11 temperatures of decomposition, many only bounds and none on Cu or Ni, it was off by 264 K (51%; +264 K), or 135 K (26%; +84 K) with graphite, against 66 K. Those figures count as 650 °C the 2 that didn't grow below that, and the 7 that didn't decompose (1 with graphite)."], "members": [{"member": "NiAl(100)", "note": "Any metal from the precursor by itself grows at this compound face's rates, though it would soon cover the face, so such growth may be false. The precursor's carbon has no sink in the model's main runs, so any that stays shuts the face, and limits the growth by assumption. A lack of deposition by the precursor alone, or a window's upper end, is therefore no sign that it's stable. In the other limit, if its carbon can also become graphite with no barrier, which may be too easy, the precursor alone first goes on depositing at 125 °C in rev-vdW-DF2. Only bare C atoms and chains become graphite, so any other fragments can jam the face, and delay that by over 100 K. Near or below the simulated amounts of O*, DFT's layers rebuild the face or react, so their saturation is unsure, and a real face may go on reacting.", "rev-vdW-DF2": 0.0, "r²SCAN+rVV10": 0.0, "optB88-vdW": 0.0, "RPBE": 0.0}, {"member": "NiAl(110)", "note": "Any metal from the precursor by itself grows at this compound face's rates, though it would soon cover the face, so such growth may be false. The precursor's carbon has no sink in the model's main runs, so any that stays shuts the face, and limits the growth by assumption. A lack of deposition by the precursor alone, or a window's upper end, is therefore no sign that it's stable. In the other limit, if its carbon can also become graphite with no barrier, which may be too easy, the precursor alone first goes on depositing at 50 °C in rev-vdW-DF2. Only bare C atoms and chains become graphite, so any other fragments can jam the face, and delay that by over 100 K. Near or below the simulated amounts of Al(CH3)*, DFT's layers rebuild the face or react, so their saturation is unsure, and a real face may go on reacting.", "rev-vdW-DF2": 0.0, "r²SCAN+rVV10": 0.0, "optB88-vdW": 0.0, "RPBE": 0.0}, {"member": "Ni₂Al₃(10-11)", "note": "Any metal from the precursor by itself grows at this compound face's rates, though it would soon cover the face, so such growth may be false. The precursor's carbon has no sink in the model's main runs, so any that stays shuts the face, and limits the growth by assumption. A lack of deposition by the precursor alone, or a window's upper end, is therefore no sign that it's stable. In the other limit, if its carbon can also become graphite with no barrier, which may be too easy, the precursor alone first goes on depositing at 75 °C in rev-vdW-DF2. Only bare C atoms and chains become graphite, so any other fragments can jam the face, and delay that by over 100 K. In r²SCAN+rVV10 the equations couldn't be integrated at some temperatures up to 400 °C, which count as giving no growth.", "rev-vdW-DF2": 0.0, "r²SCAN+rVV10": 0.0, "optB88-vdW": 0.0, "RPBE": 0.0}], "agreement": {"margin": 25.0, "all methods but RPBE": {"on_each_member's_sign": {"agree": 0, "disagree": 0, "too_close_to_tell": 3}, "on_each_pair's_order": {"agree": 0, "disagree": 0, "too_close_to_tell": 3}}, "all methods": {"on_each_member's_sign": {"agree": 0, "disagree": 0, "too_close_to_tell": 3}, "on_each_pair's_order": {"agree": 0, "disagree": 0, "too_close_to_tell": 3}}, "r²SCAN+rVV10 against rev-vdW-DF2": {"on_each_member's_sign": {"agree": 0, "disagree": 0, "too_close_to_tell": 3}, "on_each_pair's_order": {"agree": 0, "disagree": 0, "too_close_to_tell": 3}, "mean_difference": 0.0, "mean_absolute_difference_as_percent_of_the_mean_size": null, "mean_absolute_difference_in_changes_between_members_as_percent_of_their_mean_size": null}, "optB88-vdW against rev-vdW-DF2": {"on_each_member's_sign": {"agree": 0, "disagree": 0, "too_close_to_tell": 3}, "on_each_pair's_order": {"agree": 0, "disagree": 0, "too_close_to_tell": 3}, "mean_difference": 0.0, "mean_absolute_difference_as_percent_of_the_mean_size": null, "mean_absolute_difference_in_changes_between_members_as_percent_of_their_mean_size": null}, "RPBE against rev-vdW-DF2": {"on_each_member's_sign": {"agree": 0, "disagree": 0, "too_close_to_tell": 3}, "on_each_pair's_order": {"agree": 0, "disagree": 0, "too_close_to_tell": 3}, "mean_difference": 0.0, "mean_absolute_difference_as_percent_of_the_mean_size": null, "mean_absolute_difference_in_changes_between_members_as_percent_of_their_mean_size": null}}}]}